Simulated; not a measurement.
{"solid": "WCl3", "about": "A crystal that was tested as a rival to conductors in their atomic layer deposition. It may be unstable, or no solid at these temperatures. It was relaxed from a database's structure, with no shaking. No other forms were searched, so this needn't be the lowest or the usual one.", "method": "Plane-wave PAW DFT, with no Hubbard U or spin–orbit coupling. rev-vdW-DF2 made the structures, and the other functionals are single points on those. Each energy had a search for lower electronic states, and is extrapolated to no smearing. optB88-vdW is close kin to rev-vdW-DF2, so their agreement shows little, and RPBE has no dispersion, which leaves layered and molecular crystals strained or unbound. Every functional's thermal terms come from rev-vdW-DF2's harmonic phonons (by phonopy), at a fixed volume, with no electronic, magnetic or configurational entropy. Melting, sublimation and other changes of phase are ignored.", "lab_check": "This sort of solid hasn't been checked against measurements here.", "formation_in_eV_an_atom": {"from": "solid W and Cl₂ as an ideal gas at 1 bar", "static_energy": {"rev-vdW-DF2": -0.951, "r²SCAN+rVV10": -1.044, "optB88-vdW": -1.021, "RPBE": -0.692}, "agreement_on_that": "The methods agree on the sign, and range over 0.35 eV an atom, or 38% of their mean.", "enthalpy_at_298_K": {"rev-vdW-DF2": -0.936, "r²SCAN+rVV10": -1.029, "optB88-vdW": -1.006, "RPBE": -0.676}, "free_energy_at_200_°C": {"rev-vdW-DF2": -0.651, "r²SCAN+rVV10": -0.744, "optB88-vdW": -0.722, "RPBE": -0.392}, "free_energy_at_300_°C": {"rev-vdW-DF2": -0.593, "r²SCAN+rVV10": -0.686, "optB88-vdW": -0.664, "RPBE": -0.334}, "free_energy_at_400_°C": {"rev-vdW-DF2": -0.536, "r²SCAN+rVV10": -0.629, "optB88-vdW": -0.607, "RPBE": -0.277}}, "in_rev-vdW-DF2": {"space_group": "R-3 (148)", "volume_in_Å³_an_atom": 22.78, "shortest_distances_in_Å": {"Cl–Cl": 3.14, "Cl–W": 2.391, "W–W": 2.866}, "structure": {"cell": {"a_Å": 9.103, "b_Å": 9.103, "c_Å": 9.103, "alpha": 110.951, "beta": 110.951, "gamma": 110.951}, "fractional_positions": "W 0.1526 0.0191 0.2419; W 0.0191 0.2419 0.1526; W 0.2419 0.1526 0.0191; W 0.8474 0.9809 0.7581; W 0.9809 0.7581 0.8474; W 0.7581 0.8474 0.9809; Cl 0.3353 0.0495 0.5314; Cl 0.0495 0.5314 0.3353; Cl 0.5314 0.3353 0.0495; Cl 0.6647 0.9505 0.4686; Cl 0.9505 0.4686 0.6647; Cl 0.4686 0.6647 0.9505; Cl 0.5413 0.7994 0.6959; Cl 0.6959 0.5413 0.7994; Cl 0.7994 0.6959 0.5413; Cl 0.4587 0.2006 0.3041; Cl 0.3041 0.4587 0.2006; Cl 0.2006 0.3041 0.4587; Cl 0.8962 0.8370 0.2526; Cl 0.2526 0.8962 0.8370; Cl 0.8370 0.2526 0.8962; Cl 0.1038 0.1630 0.7474; Cl 0.7474 0.1038 0.1630; Cl 0.1630 0.7474 0.1038"}, "phonons": {"atoms_in_the_supercell": 24, "highest_in_cm⁻¹_with_no_LO–TO_splitting": 361, "zero_point_energy_in_eV_an_atom": 0.035, "entropy_at_298_K_in_J/K_a_mole_of_formula_units": 134.9}}, "Kohn–Sham_gap_in_eV_on_the_k-mesh,_which_can_miss_the_band_edges_or_a_crossing": {"rev-vdW-DF2": 0.0, "r²SCAN+rVV10": 0.25, "optB88-vdW": 0.0, "RPBE": 0.0}, "moments_in_μB": {"rev-vdW-DF2": {"largest_on_an_atom": 0.35, "net_a_formula_unit": 0.0}, "r²SCAN+rVV10": {"largest_on_an_atom": 0.68, "net_a_formula_unit": 0.0}, "optB88-vdW": {"largest_on_an_atom": 0.36, "net_a_formula_unit": 0.0}, "RPBE": {"largest_on_an_atom": 0.39, "net_a_formula_unit": 0.0}}, "doubts": ["Only collinear magnetic orders that fit this cell were searched. Without a U these functionals describe such a salt's open d shells poorly.", "Some of these results are doubtful; see the notes after them."], "notes_on_the_results": {"doubts": ["6.8% of its modes are imaginary, down to 146i cm⁻¹, so either this structure would distort or the supercell or its k-mesh is too small. They count as 50 cm⁻¹, which makes its entropy doubtful."]}, "run_times": ["rev-vdW-DF2 relaxation of a crystal, 2 runs (24 atoms): 20 to 32 s each on 16 vCPUs (AMD EPYC).", "rev-vdW-DF2 single point, with a search for lower electronic states, 2 runs (24 atoms): 62 to 84 s each on 16 vCPUs (AMD EPYC).", "r²SCAN+rVV10 single point, with a search for lower electronic states (24 atoms): 305 s on 16 vCPUs (AMD EPYC).", "optB88-vdW single point, with a search for lower electronic states (24 atoms): 106 s on 16 vCPUs (AMD EPYC).", "RPBE single point, with a search for lower electronic states (24 atoms): 65 s on 16 vCPUs (AMD EPYC).", "rev-vdW-DF2 forces for phonopy's finite displacements, in the DFT code (24 atoms): 192 s on 16 vCPUs (AMD EPYC)."]}